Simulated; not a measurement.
{"series": "Interstitial Cl at the 1/2⟨111⟩ edge dislocation in bcc elements", "what_changes": "the host", "about": "These values are gathered from the members' own records, and the series may have further members that aren't given here. A pair of members is compared in the methods that have both. The methods disagree on it if two put it in opposite orders, each by more than any stated margin, and it's otherwise too close to tell if one is within that margin. Signs are counted likewise. A percentage is null where the mean size is within the margin. Agreement between methods doesn't show that they're right.", "quantities": [{"quantity": "the binding energy at the best place found, in eV (positive for attraction)", "methods_and_checks": ["Plane-wave PAW DFT, on periodic arrays of dislocations 1 to 4 nm apart. PBEsol relaxed the structures, or RPBE those of Fe, Co and Ni, and the other methods are single points. This kind of calculation narrowly missed its check against measurements. r²SCAN gave 9 of 13 bindings within a factor of 1.5 (median error 18%), while H in Al, N in Fe, O in Ta and Ag in Al were 36 to 70% too weak. Differences between like cases had 13 of 16 signs right, but a median error of 53%, where 50% was allowed. That covers only the hosts Al, Fe, Ni, Cu, Ag, Ta and W."], "members": [{"member": "Nb", "PBEsol": 1.23, "r²SCAN": 1.06, "RPBE": 1.17}, {"member": "Mo", "PBEsol": 4.79, "r²SCAN": 4.93, "RPBE": 4.58}, {"member": "Ta", "PBEsol": 1.55, "r²SCAN": 1.39, "RPBE": 1.46}, {"member": "W", "PBEsol": 6.13, "r²SCAN": 6.46, "RPBE": 5.96}], "agreement": {"margin": 0.03, "all methods": {"on_each_member's_sign": {"agree": 4, "disagree": 0}, "on_each_pair's_order": {"agree": 6, "disagree": 0}}, "r²SCAN against PBEsol": {"on_each_member's_sign": {"agree": 4, "disagree": 0}, "on_each_pair's_order": {"agree": 6, "disagree": 0}, "mean_difference": 0.035, "mean_absolute_difference_as_percent_of_the_mean_size": 5.8, "mean_absolute_difference_in_changes_between_members_as_percent_of_their_mean_size": 10.0}, "RPBE against PBEsol": {"on_each_member's_sign": {"agree": 4, "disagree": 0}, "on_each_pair's_order": {"agree": 6, "disagree": 0}, "mean_difference": -0.133, "mean_absolute_difference_as_percent_of_the_mean_size": 3.9, "mean_absolute_difference_in_changes_between_members_as_percent_of_their_mean_size": 3.0}}}]}